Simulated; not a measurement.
{"formula": "BaAu2Ga", "space_group": "Pnma", "property": "orbital make-up of the electronic states", "method": {"name": "r²SCAN, with Löwdin's projections of the states", "program": "our DFT code", "known_error": "In our tests on 61 crystals, our DFT code and VASP agreed within 0.05 eV on a centre and 1 point on a share nine times in ten, but another choice of orbitals often changes a share by 10 to 60% of itself, and typically moves a centre by 0.1 eV, or by 0.3 for an early metal's d and 0.7 for a metal's p."}, "notes": ["Our DFT code projects the states on free atoms' orbitals, made orthogonal by Löwdin's method, and our own script averages over energy, so counts and shares are approximate.", "A shell's centre is the mean energy of the middle 80% of its filled states, over all its element's atoms, and its marks are the means around their 10% and 90% points. Its count includes its share of the bonds, so a formally empty shell has one too.", "Energies are from the Fermi level, and states are counted down to −12 eV, or −17 for Ba 5p, Ga 4s and Ga 4p. A shell may have gaps between its marks, so its centre is a mean and needn't be a level. Weight in a distant band can pull a mark far out, and the centre too.", "Densities of states are of both spins, and are converged to about 5%, except beside narrow peaks and in dips. Those at the Fermi level are averaged over about 0.1 eV, so beside a steep edge they take in its tail.", "The rest of the states lies in shells that aren't named, such as most elements' outer s, or in no orbital, as between the atoms. Most metals' empty p shells aren't projected on, so their neighbours' counts and shares take in part of that weight.", "The empty d shell of Ba is projected on for the shares, and not for the counts.", "The d shell of Ba is wide enough to take in part of the neighbours' states, so its weight at the Fermi level can be too high.", "These states are calculated without spin–orbit coupling, which would split Au 5d and Ba 5p."], "structure": {"cell": {"a": 8.476, "b": 7.105, "c": 6.468}, "sites": [["Ba", "4c", 0.0219, 0.25, 0.1534], ["Au", "8d", 0.1804, 0.0546, 0.5801], ["Ga", "4c", 0.3601, 0.25, 0.8568]], "relaxed_in": "r²SCAN", "starting_structure": "a guess, made by putting other elements into a known structure and scaling its cell"}, "values": {"filled_shells": {"Ba 5p": {"electrons_per_atom": 6.0, "centre_eV": -13.95, "lower_mark_eV": -14.2, "upper_mark_eV": -13.1}, "Au 5d": {"electrons_per_atom": 9.7, "centre_eV": -4.73, "lower_mark_eV": -5.8, "upper_mark_eV": -3.8}, "Ga 4s": {"electrons_per_atom": 1.5, "centre_eV": -6.33, "lower_mark_eV": -8.4, "upper_mark_eV": -1.6}, "Ga 4p": {"electrons_per_atom": 2.7, "centre_eV": -2.83, "lower_mark_eV": -6.6, "upper_mark_eV": -0.4}}, "states_at_the_fermi_level_per_eV_per_atom": 0.26, "mean_states_per_eV_per_atom_in_ranges_from_the_fermi_level": {"−1.5 to 0 eV": 0.32, "−0.3 to 0 eV": 0.3, "0 to 0.3 eV": 0.37, "0 to 1.5 eV": 0.46}, "shares_at_the_fermi_level_percent": {"Ga 4p": 38, "Ba 5d": 30, "Au 5d": 9, "Ga 4s": 3, "the rest": 20}, "states_at_the_fermi_level_per_eV_per_atom_of_its_element": {"Ba 5d": 0.32, "Au 5d": 0.046, "Ga 4s": 0.035, "Ga 4p": 0.4}}, "ground_state": {"method": "r²SCAN", "program": "our DFT code", "energy_above_hull_meV_per_atom": 66, "magnetic_order": "none"}, "notes_on_the_results": {"notes": ["Within 1.5 eV of the Fermi level the density of states, per eV and atom and averaged over about 0.1 eV, is highest (0.62) at +1.10 eV. Within 1.5 eV of the Fermi level it is lowest (0.23) at −1.40 eV."]}, "run_times": {"this_property": ["Our DFT code, r²SCAN single point with density of states, 2 runs (16 atoms, 150 k-points, 800-point k-mesh for the density of states): 62 to 77 s each on 16 vCPUs.", "Of these, the runs added for the analysis of the shells (methods run: r²SCAN) used 17 vCPU-minutes.", "Of these, the runs added for the analysis of the Fermi level (methods run: r²SCAN) used 21 vCPU-minutes.", "A calculation may also rest on runs that weren't added for it."]}}